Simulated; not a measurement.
{"property": "cleavage with guests", "host": "MoSi2", "host_structure": "C11b", "plane": "(0 0 1)", "guest": "Zr on Mo sites", "coverage": "2.44 per nm², which is 1 in 4 of the plane's own cells", "series": ["The cleavage of C11b MoSi2 on (0 0 1), with guests on Mo sites, 1 in 4 cells", "The cleavage of C11b MoSi2 on (0 0 1), with Zr on Mo sites"], "definition": "The guests lie in an ordered sheet at the cut. The work of separation is the energy to part the crystal at a cut, per unit area, and so is the sum of the two new faces' energies. The rigid one moves the two sides apart with no atom relaxed, and the traction is its slope with the opening. The relaxed work's change for each guest is the guest's energy on the new face less that in the crystal, which is the segregation energy in Rice and Wang's theory of embrittlement. A negative one weakens the crystal. The number of guests is fixed, as in a fast fracture, and every cell is neutral. The relaxed work takes them from their lowest form in the crystal to their lowest on a face, and the rigid one parts the crystal as it has relaxed around them. The rigid values are those of one cut. The cut one layer further along, or one that leaves the guests on the other half, can be weaker. Other defects of the same atoms in the crystal, such as an interstitial guest beside a vacancy, weren't searched, and may be lower. The z axis is the plane's normal, so a slab's upper face is (0 0 1).", "method": "r²SCAN in VASP 6.6.1 (a patched build), on 36 sites that are 11.7 Å thick, in a cell of 6.40 × 6.40 Å, with about 12.5 Å of vacuum once they're apart. The learned potential PET-MAD ranked the plane's cuts, of which r²SCAN's lowest was taken, and searched the clean faces for a reconstruction in this cell. It then relaxed the guest from the faces' outermost Mo sites, and from each sort of Mo site in the crystal, in 22 relaxations. r²SCAN relaxed the lowest forms, and every value and structure here is DFT's. In the crystal the plane's lattice and the cell's lean were held, and its height relaxed on the coarser mesh, so the traction at no opening isn't quite zero. Moments were tried with the guest in the crystal and on a face. In the guest's relaxations, the host's own atoms were given moments only on a face whose clean form has some. Proposed forms in which a layer peels off were left out, since in a metastable crystal they begin another phase. So were clean faces on which the search's heat or hard shakes had put an atom on another element's site, or sunk one metal below another, which takes diffusion. The slab's middle, with 12 of its atoms, was held as in the crystal. The rest was relaxed on 16 k-points, and the energy is on 49 k-points, with Methfessel–Paxton smearing of 0.2 eV and, where its faces differ, a dipole correction. A relaxation had that only if the slab has a gap and its two vacuum levels differ by over 1 eV. The closed cell has the same points in the plane, and its cut was opened by lengthening its third vector, with fewer points along that as it opens, which can move the curve's tail by up to 3% of the work. All values are from plane waves to 600 eV and the PAW datasets Mo_sv_GW, Si and Zr_sv_GW. Stresses were corrected for the basis's Pulay stress. Moments, parallel on each face, were tried on any d elements among the atoms that lose bonds. A magnetic state is given if it's over 4 meV lower, so where moments are just setting in, a traction can be too high by a few per cent of the peak. PBEsol, RPBE and r²SCAN+rVV10 repeated the key energies, and the traction at r²SCAN's peak, as single points on its structures, strained to their own lattices, but for r²SCAN+rVV10, which is on r²SCAN's. The other functionals had the starting moments of r²SCAN's magnetic states, and tried no others. Bader's charges are from critic2. Neighbours are listed out to 3.14 Å, or to 1.22 times the nearest one's distance if that is more, and gaps are those on the k-mesh. There is no spin–orbit coupling, zero-point motion or temperature.", "known_errors": "Values of this sort haven't been checked against measurements. In a few tests, a finer k-mesh, a thicker slab or single points in a second code, our DFT code, moved a guest's change in the relaxed work by about 0.01 eV, or under 1% of its cell's work. A harder search of 9 random cases moved none by over 0.01 eV. Those forms are included, but a face, or a guest on a site, may have a lower one too. The changes in the rigid work and the traction depend far more on the guest's form, and on how it lies to the cut: with N in AlN, two equally low forms give the first as 0.0 and −1.0 eV. ", "change_in_the_relaxed_work_eV_per_guest": {"r2SCAN": -1.8, "PBEsol": -1.59, "RPBE": -1.56, "r2SCAN+rVV10": -1.81}, "agreement_on_that_change": "The methods agree on the sign. They span 0.25 eV, or 15% of their mean size.", "change_in_the_relaxed_work_percent": {"r2SCAN": -14.3, "PBEsol": -11.8, "RPBE": -13.8, "r2SCAN+rVV10": -12.9}, "change_in_the_rigid_work_eV_per_guest": {"r2SCAN": -0.79, "PBEsol": -0.71, "RPBE": -0.69, "r2SCAN+rVV10": -0.81}, "change_in_the_peak_traction_percent": {"r2SCAN": -5.5, "PBEsol": -5.1, "RPBE": -5.2, "r2SCAN+rVV10": -5.4}, "agreement_on_the_traction's_change": "The methods agree on the sign. They span 0.4 percentage points, or 8% of their mean size.", "relaxed_work_of_separation_J_per_m2": {"with_guests": {"r2SCAN": 4.22, "PBEsol": 4.65, "RPBE": 3.75, "r2SCAN+rVV10": 4.77}, "clean": {"r2SCAN": 4.93, "PBEsol": 5.27, "RPBE": 4.35, "r2SCAN+rVV10": 5.48}}, "peak_traction_GPa": {"with_guests": {"r2SCAN": 33.4, "PBEsol": 34.0, "RPBE": 30.5, "r2SCAN+rVV10": 34.4}, "clean": {"r2SCAN": 35.4, "PBEsol": 35.8, "RPBE": 32.2, "r2SCAN+rVV10": 36.3}}, "cut": {"bonds_broken_in_the_cell": "8 Mo–Si of 2.62 Å, 16 Si–Si of 2.63 Å", "outermost_atoms": "4 Si on both faces", "gap_between_its_atomic_planes_ang": 1.33}, "perfect_crystal_r2SCAN": {"space_group": "I4/mmm (139)", "conventional_cell_to_which_the_indices_refer": {"a_ang": 3.202, "c_ang": 7.817}, "atoms": [{"element": "Si", "neighbours_ang": "1 Si at 2.575, 4 Mo at 2.605, 1 Mo at 2.621, 4 Si at 2.628", "bader_charge_e": -0.05}, {"element": "Mo", "neighbours_ang": "8 Si at 2.605, 2 Si at 2.621", "bader_charge_e": 0.09}]}, "guest_in_the_crystal_r2SCAN": {"distance_from_the_cut's_middle_ang": 2.01, "neighbours_ang": "8 Si at 2.675, 2 Si at 2.689, 4 Mo at 3.202", "bader_charge_e": 1.22, "expansion_along_the_normal_ang": 0.12, "starts_on_the_coarser_mesh": [{"start": "one of the search's", "ended": "as the one given"}], "structure": {"cell_ang": [[6.404, 0.0, 0.0], [0.0, 6.404, 0.0], [-1.601, -1.601, 11.848]], "atoms_ang": ["Si 0.000 0.000 0.698", "Mo 1.607 -1.595 1.997", "Si 0.001 -0.001 3.281", "Si 1.601 -1.601 4.609", "Mo 3.196 -3.196 5.902", "Si 1.602 -1.600 7.198", "Si 3.165 -3.165 8.535", "Si 3.165 -3.165 11.211", "Si 0.000 3.202 0.714", "Mo 1.607 1.595 1.997", "Si 0.000 3.202 3.274", "Si 1.602 1.600 4.617", "Mo 3.196 -0.006 5.902", "Si 1.601 1.601 7.201", "Si 3.166 -0.036 8.536", "Mo 4.803 -1.601 9.873", "Si 3.166 -0.036 11.212", "Si 3.201 -0.001 0.701", "Mo 4.797 -1.595 1.997", "Si 3.202 0.000 3.289", "Si 4.802 -1.600 4.617", "Mo 6.411 -3.196 5.901", "Si 4.803 -1.601 7.201", "Si 6.440 -3.166 8.534", "Mo 8.005 -4.803 9.873", "Si 6.441 -3.166 11.210", "Si 3.202 3.202 0.698", "Mo 4.797 1.595 1.997", "Si 3.201 3.203 3.281", "Si 4.803 1.601 4.624", "Mo 6.410 -0.006 5.902", "Si 4.803 1.601 7.184", "Si 6.441 -0.037 8.535", "Mo 8.005 -1.601 9.873", "Si 6.441 -0.037 11.211", "Zr 4.803 -4.803 9.873"]}}, "guest_on_a_face_r2SCAN": {"face": "upper", "height_over_the_host's_outermost_atom_ang": -0.81, "neighbours_ang": "4 Si at 2.626, 4 Si at 2.851, 1 Si at 3.088", "bader_charge_e": 1.4, "work_function_eV": {"upper_face": 4.34, "lower_face": 4.59}, "starts_on_the_coarser_mesh": [{"start": "one of the search's", "ended": "as the one given"}], "structure": {"cell_ang": [[6.404, 0.0, 0.0], [0.0, 6.404, 0.0], [0.0, 0.0, 22.9]], "atoms_ang": ["Si -0.001 0.002 6.354", "Mo 1.602 -1.602 7.567", "Si 0.004 -0.003 8.843", "Si 1.602 -1.602 10.159", "Mo 3.203 -3.203 11.446", "Si 1.602 -1.602 12.734", "Si 3.213 -3.212 14.072", "Si 3.038 -3.037 16.631", "Si -0.001 3.199 6.354", "Mo 1.602 1.600 7.577", "Si 0.004 3.204 8.843", "Si 1.602 1.600 10.159", "Mo 3.203 -0.001 11.446", "Si 1.602 1.600 12.734", "Si 3.213 0.009 14.072", "Mo 4.804 -1.602 15.304", "Si 3.038 -0.166 16.631", "Si 3.206 0.002 6.354", "Mo 4.804 -1.602 7.577", "Si 3.201 -0.003 8.843", "Si 4.804 -1.602 10.159", "Mo 6.405 -3.203 11.446", "Si 4.804 -1.602 12.734", "Si 6.396 -3.212 14.072", "Mo 8.006 -4.804 15.304", "Si 6.571 -3.037 16.631", "Si 3.206 3.199 6.354", "Mo 4.804 1.600 7.582", "Si 3.201 3.204 8.843", "Si 4.804 1.600 10.159", "Mo 6.405 -0.001 11.446", "Si 4.804 1.600 12.734", "Si 6.396 0.009 14.072", "Mo 8.006 -1.602 15.266", "Si 6.571 -0.166 16.631", "Zr 4.804 -4.804 15.822"]}}, "clean_slab_r2SCAN": {"work_function_eV": 4.6, "largest_move_from_the_crystal's_sites_ang": 0.11}, "rigid_opening_with_guests_r2SCAN": {"columns": ["opening_ang", "energy_J_per_m2", "traction_GPa"], "rows": ["0 | 0.0 | -0.03", "0.25 | 0.379 | 25.9", "0.45 | 0.976 | 32.6", "0.57 | 1.374 | 33.4", "0.65 | 1.64 | 33.2", "0.9 | 2.431 | 29.8", "1.4 | 3.617 | 16.9", "2.2 | 4.375 | 4.85", "apart | 4.732 | –"]}, "rigid_opening_clean_r2SCAN": {"columns": ["opening_ang", "energy_J_per_m2", "traction_GPa"], "rows": ["0 | 0.0 | 0.0", "0.25 | 0.401 | 27.4", "0.45 | 1.034 | 34.5", "0.58 | 1.489 | 35.4", "0.65 | 1.736 | 35.1", "0.9 | 2.577 | 31.8", "1.4 | 3.857 | 18.7", "2.2 | 4.687 | 5.09", "apart | 5.039 | –"]}, "run_times": ["r²SCAN relaxation of the crystal, in VASP (3 atoms): 440 s on 16 vCPUs (AMD EPYC).", "a search of cuts and their faces on the learned potential PET-MAD (9 atoms): 59 s on 16 vCPUs (Intel Xeon).", "r²SCAN relaxation of a slab, in VASP (9 atoms): 159 s on 16 vCPUs (Intel Xeon).", "r²SCAN trial of moments, in VASP (9 atoms): 284 s on 16 vCPUs (AMD EPYC).", "r²SCAN relaxation of a slab, from a shake, in VASP (9 atoms): 330 s on 16 vCPUs (AMD EPYC).", "a search of faces in a wider cell on the learned potential PET-MAD (36 atoms): 459 s on 16 vCPUs (AMD EPYC).", "r²SCAN relaxation of a slab, in VASP, 2 runs (36 atoms): 299 to 716 s each on 32 vCPUs (AMD EPYC).", "r²SCAN trial of moments, in VASP, 3 runs (36 atoms): 606 to 1,728 s each on 32 vCPUs (AMD EPYC).", "r²SCAN relaxation of a slab, from a shake, in VASP (36 atoms): 1,895 s on 32 vCPUs (AMD EPYC).", "a search of a guest's sites on the learned potential PET-MAD (36 atoms): 103 s on 16 vCPUs (AMD EPYC).", "r²SCAN single point of the closed cell, in VASP, 3 runs (36 atoms): 225 to 728 s each on 32 vCPUs (AMD EPYC, Intel Xeon).", "r²SCAN single point of a slab, in VASP, 4 runs (36 atoms): 473 to 2,821 s each on 32 vCPUs (AMD EPYC, Intel Xeon).", "r²SCAN single point of a partly opened cut, in VASP, 14 runs (36 atoms): 609 to 3,842 s each on 32 vCPUs (AMD EPYC, Intel Xeon).", "PBEsol relaxation of the crystal, in VASP (3 atoms): 74 s on 16 vCPUs (AMD EPYC).", "PBEsol single point of the closed cell, in VASP, 2 runs (36 atoms): 348 to 356 s each on 32 vCPUs (AMD EPYC).", "PBEsol single point of a slab, in VASP, 4 runs (36 atoms): 273 to 713 s each on 32 vCPUs (AMD EPYC, Intel Xeon).", "PBEsol single point of a partly opened cut, in VASP, 2 runs (36 atoms): 374 to 611 s each on 32 vCPUs (AMD EPYC).", "RPBE relaxation of the crystal, in VASP (3 atoms): 117 s on 16 vCPUs (AMD EPYC).", "RPBE single point of the closed cell, in VASP, 2 runs (36 atoms): 337 to 454 s each on 32 vCPUs (AMD EPYC).", "RPBE single point of a slab, in VASP, 4 runs (36 atoms): 316 to 747 s each on 32 vCPUs (AMD EPYC, Intel Xeon).", "RPBE single point of a partly opened cut, in VASP, 2 runs (36 atoms): 376 to 836 s each on 32 vCPUs (AMD EPYC, Intel Xeon).", "r²SCAN+rVV10 single point of the closed cell, in VASP, 2 runs (36 atoms): 371 to 531 s each on 32 vCPUs (AMD EPYC, Intel Xeon).", "r²SCAN+rVV10 single point of a slab, in VASP, 4 runs (36 atoms): 496 to 879 s each on 32 vCPUs (AMD EPYC).", "r²SCAN+rVV10 single point of a partly opened cut, in VASP, 2 runs (36 atoms): 672 to 942 s each on 32 vCPUs (AMD EPYC).", "r²SCAN relaxation of the crystal with its guest, in VASP (36 atoms): 819 s on 32 vCPUs (AMD EPYC)."]}